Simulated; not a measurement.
{"reaction": "ReCl5 + AlI3 → ReCl4I + AlClI2", "what": "Exchange of ligands in the gas: Cl on Re changes places with I on the Al of AlI3.", "about": "One reaction of two uncharged molecules in the gas. The first is a precursor for atomic layer or chemical vapour deposition, a fragment of one or the product of its earlier exchanges, and the other a co-reactant, etchant, by-product or radical that it may meet. Such reactions run where doses overlap, and are only analogues of those on a surface. The reaction was listed by rule, so the same pair may react faster in another way, and its molecules may never have been made. Each is taken as a monomer, though some, such as BH3 and many of Al's, dimerise. Formulas show which atoms are joined, and no multiple bonds.", "method": {"program": "PySCF 2.15.1, in Gaussian basis sets with density fitting. Elements beyond Kr have scalar-relativistic core potentials, and lighter ones no relativity.", "search": "The learned potential OrbMol-v2 searched each molecule's shapes, conformers and spins. It sought the path from random guesses with the bonds half made, and by drawing the free molecules together, and followed each saddle down on both sides. Isomers of one complex are taken to interconvert freely.", "structures": "The lowest few forms of each molecule and the lowest path's saddles were relaxed in ωB97X-D3(BJ), in def2-TZVP with def2-SVP on C and H. So were that path's intermediates, and the reactants' complex and the deepest one where the potential binds them by over 34 kJ/mol, in one whole spin. That functional also gave the harmonic vibrations (by finite differences), the dipoles, the Mayer bond orders and the Hirshfeld charges, whose free atoms are spherical, spin-restricted Hartree–Fock ones.", "energies": "Single points on those structures in def2-TZVPD, with no counterpoise correction. ωB97M-V is the main method, and each molecule has the spin that is lowest in it. Open shells are unrestricted, and so is a singlet saddle, pair's complex or molecule with a partly filled d shell, where ωB97X-D3(BJ) finds that lower. Those states were tested for stability only in that functional, from which the others start. The d⁰ molecules of Cr, Ru and Os were tested too, unless a doubt says otherwise, but are taken as open shells only where all four functionals prefer that by 8 kJ/mol or more, since exact exchange favours it. Other singlet molecules are restricted and untested. r²SCAN has no exact exchange, and usually puts barriers too low. Spin–orbit coupling is left out, but for the levels of free O, OH and halogen atoms, which are from separate first-order PBE0 runs in our DFT code.", "CCSD(T)": "On restricted Hartree–Fock orbitals with a frozen core, in def2-TZVPP, plus MP2's change on going to def2-QZVPP. It isn't extrapolated to a complete basis. Transition metals' outer s and p shells, and the d shells of Ga to Br and In to I, are correlated in these valence bases with no counterpoise correction, which overbinds their saddles and complexes (by up to 26 kJ/mol, or 39%, in a few tests in MP2).", "thermal_terms": "Ideal gases at 1 bar, of rigid rotors with unscaled harmonic vibrations, each in one conformer. The entropy of modes under about 100 cm⁻¹ is damped by Grimme's formula. All the methods share these terms.", "rates": "Transition-state theory from the free reactants over each saddle, with Eckart's tunnelling. That is in series with their meeting, as hard spheres 5 Å across, and with the products' parting, by detailed balance with such a meeting (or for a single product, with its falling apart at kT/h). They're forward rates, in the limit of high pressure, with any complex in a steady state. An error of 10 kJ/mol changes one eightfold at 300 °C. The shared entropies' error can be tenfold too, and isn't in the spread."}, "known_errors": ["Against measurements on small molecules, ωB97M-V missed three of our five marks. Its reaction enthalpies are off by 7 kJ/mol on average (8%) in 27 cases with no transition metal, which passed, and by 20 (24%) in 14 with one, which missed. Its 16 rates of abstraction are off threefold on average, which passed. Its 12 other rates are off twentyfold, and their changes between like cases by 106%, which missed. The worst are its only two of transition metals: Ti(NMe2)4 with NH3 is ten million times too slow, for no known reason, and Fe(CO)4 with H2, which changes spin, 20,000 times too fast. Its 20 activation energies are off by 7 kJ/mol (42%), which missed. In that order CCSD(T), which lacks that Ti case, is off by 6%, 16%, elevenfold, eightfold and 21%. Four more cases have no calculated rate. Nearly all the rates are of silanes and germanes, and none is of Mo, W, Ru, Rh or Ir, nor of an exchange between centres, a silylation, an addition to an oxo or a transfer of O.", "In 47 random cases with a rate, most of them small, a separate search from other random starts gave one over ten times higher in 1 (2%), by 300,000 times, and over ten times lower in 2.", "DFT refines only the potential's lowest saddle for a stage, unless that fails. "], "molecules": {"ReCl5": {"spin": "triplet", "other_spins_over_it_kJ_mol": {"singlet, as one determinant that mixes spins (⟨S²⟩ is 1.00 in ωB97M-V), so the pure spin's gap can be twice this": {"ωB97M-V": 32.3, "PW6B95-D3(BJ)": 27.5, "PBE0-D3(BJ)": 29.9, "r²SCAN-D4": 32.7}}, "reacting_bonds": ["Re–Cl 2.29 Å, order 1.04"], "charges_e": ["Re +0.46"], "dipole_D": 0.01, "symmetry_number": 6}, "AlI3": {"spin": "singlet", "reacting_bonds": ["Al–I 2.43 Å, order 1.29"], "charges_e": ["Al +0.35"], "dipole_D": 0.01, "symmetry_number": 6}, "ReCl4I": {"spin": "triplet", "other_spins_over_it_kJ_mol": {"singlet, as one determinant that mixes spins (⟨S²⟩ is 0.99 in ωB97M-V), so the pure spin's gap can be twice this": {"ωB97M-V": 32.4, "PW6B95-D3(BJ)": 27.6, "PBE0-D3(BJ)": 30.0, "r²SCAN-D4": 33.0}}, "reacting_bonds": ["Re–I 2.51 Å, order 1.30"], "charges_e": ["Re +0.39"], "dipole_D": 1.36, "symmetry_number": 2}, "AlClI2": {"spin": "singlet", "reacting_bonds": ["Al–Cl 2.07 Å, order 1.26"], "charges_e": ["Al +0.41"], "dipole_D": 0.55, "symmetry_number": 2}}, "reaction_enthalpy_at_298_K_kJ_mol": {"ωB97M-V": -23.3, "PW6B95-D3(BJ)": -27.3, "PBE0-D3(BJ)": -23.7, "r²SCAN-D4": -24.2, "CCSD(T)": -32.1, "range": "8.8 kJ/mol, 34% of their mean size", "signs": "agree"}, "of_which_zero_point_kJ_mol": -0.3, "reaction_entropy_at_298_K_J_mol_K": 19.0, "ωB97M-V_reaction_free_energy_at_1_bar_kJ_mol": {"100 °C": -30.4, "200 °C": -32.3, "300 °C": -34.2, "400 °C": -36.1}, "paths": [{"whole_spin": "triplet", "tries": 64, "path": "The lowest found. A lower one may exist.", "stages": [{"no_barrier": "On the potential the free reactants can fall together into an intermediate with both the old and the new bonds with no barrier. ωB97X-D3(BJ) single points at 21 places on that approach, from -21 to -110 kJ/mol over those molecules in their lowest spins, show none over 4 kJ/mol, though one between two of them wouldn't show, and that functional and basis tend to bind more than ωB97M-V does."}, {"no_barrier": "On the potential the free products can fall together into an intermediate with both the old and the new bonds with no barrier. ωB97X-D3(BJ) single points at 21 places on that approach, from +9 to -72 kJ/mol over those molecules in their lowest spins, show none over 4 kJ/mol, though one between two of them wouldn't show, and that functional and basis tend to bind more than ωB97M-V does."}], "lowest_complexes_found": [{"what": "the products' complex", "enthalpy_over_the_free_reactants_at_298_K_kJ_mol": {"ωB97M-V": -114.3, "PW6B95-D3(BJ)": -121.7, "PBE0-D3(BJ)": -115.9, "r²SCAN-D4": -114.9, "range": "7.4 kJ/mol, 6% of their mean size", "signs": "agree"}, "entropy_at_298_K_J_mol_K": -176.3, "parting": ["Re–Cl 2.51 Å, order 0.50", "Al–I 5.46 Å, order 0.00"], "forming": ["Re–I 2.55 Å, order 1.30", "Al–Cl 2.24 Å, order 0.75"], "other_bonds_between_the_two": ["Cl–Al 2.24 Å, order 0.73"], "charge_on_the_first_reactants_atoms_e": 0.06, "spin_on_them": 1.74}, {"what": "an intermediate with both the old and the new bonds", "enthalpy_over_the_free_reactants_at_298_K_kJ_mol": {"ωB97M-V": -94.6, "PW6B95-D3(BJ)": -101.3, "PBE0-D3(BJ)": -97.6, "r²SCAN-D4": -89.9, "range": "11.4 kJ/mol, 12% of their mean size", "signs": "agree"}, "entropy_at_298_K_J_mol_K": -170.7, "parting": ["Re–Cl 2.52 Å, order 0.52", "Al–I 2.59 Å, order 0.72"], "forming": ["Re–I 2.77 Å, order 0.69", "Al–Cl 2.24 Å, order 0.75"], "charge_on_the_first_reactants_atoms_e": 0.04, "spin_on_them": 1.96}, {"what": "the reactants' complex", "enthalpy_over_the_free_reactants_at_298_K_kJ_mol": {"ωB97M-V": -59.1, "PW6B95-D3(BJ)": -65.3, "PBE0-D3(BJ)": -63.1, "r²SCAN-D4": -54.1, "range": "11.2 kJ/mol, 19% of their mean size", "signs": "agree"}, "entropy_at_298_K_J_mol_K": -162.9, "parting": ["Re–Cl 2.41 Å, order 0.66", "Al–I 2.47 Å, order 1.11"], "forming": ["Re–I 4.19 Å, order 0.06", "Al–Cl 2.36 Å, order 0.56"], "charge_on_the_first_reactants_atoms_e": 0.35, "spin_on_them": 1.98}]}], "rates": {"no_saddle": "The methods enter only by the reaction's free energy, so their agreement says nothing of the rate's error.", "°C": [100, 200, 300, 400], "log10_rate_constant_cm3_per_molecule_and_s": {"hard spheres": [-9.8, -9.7, -9.7, -9.7]}, "ωB97M-V_log10_chance_per_collision": [0.0, 0.0, 0.0, 0.0], "ωB97M-V_limited_at_300_°C_by": "the reactants' meeting, so this is only a ceiling, and the need to line up can make the real rate far lower"}, "doubts": ["An open 5d shell has strong spin–orbit coupling, which is left out, and can move these energies by tens of kJ/mol."], "run_times": ["search over shapes, conformers and spins, with the learned potential OrbMol-v2, 4 runs (4 to 6 atoms): 13 to 32 s each on 4 vCPUs (AMD EPYC).", "ωB97X-D3(BJ) relaxations and vibrations, and single points in four functionals, in PySCF, 2 runs (6 atoms): 3,505 to 6,261 s each on 16 vCPUs (AMD EPYC).", "ωB97X-D3(BJ) relaxations and vibrations, and single points in four functionals, in PySCF, 2 runs (4 atoms): 91 to 127 s each on 8 vCPUs (AMD EPYC).", "search for a reaction's path, with the learned potential OrbMol-v2 (10 atoms): 186 s on 16 vCPUs (AMD EPYC).", "ωB97X-D3(BJ) single points along a path, in PySCF, 2 runs (10 atoms): 7,196 to 9,017 s each on 16 vCPUs (AMD EPYC).", "ωB97X-D3(BJ) relaxation of a complex, its vibrations, and single points in four functionals, in PySCF, 3 runs (10 atoms): 5,136 to 9,322 s each on 16 vCPUs (AMD EPYC, Intel Xeon).", "CCSD(T) in a triple-zeta basis, and MP2 in that and a quadruple-zeta one, in PySCF, 2 runs (6 atoms): 4,475 to 7,260 s each on 16 vCPUs (AMD EPYC).", "CCSD(T) in a triple-zeta basis, and MP2 in that and a quadruple-zeta one, in PySCF, 2 runs (4 atoms): 207 to 289 s each on 8 vCPUs (AMD EPYC)."]}